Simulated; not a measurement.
{"formula": "Ba3Y2H2O5", "space_group": "Imm2", "property": "effective masses", "method": {"name": "r²SCAN without spin–orbit coupling or phonons, as the bare bands' conductivity masses, averaged over each edge's carriers at 300 K", "program": "The DFT code and BoltzTraP2 26.3.1", "known_error": "In our tests against HSE06 with spin–orbit coupling, r²SCAN's mean masses were 8% off for the electrons of 12 semiconductors and 13% off for the holes of nine, which were mostly too light."}, "notes": ["A carrier's mass is the harmonic mean over directions.", "The distance to the next band is the least at one k-point, among the states within 0.1 eV of the edge.", "Values are capped at 50 mₑ. A heavier mass is only rough, and the interpolation's noise can make it far too light.", "Coordinates of k are in the reciprocal axes of the conventional cell.", "The remaining notes are on the crystal's structure and ground state.", "The gap in r²SCAN is typically 20 to 30% too narrow, by our tests."], "structure": {"cell": {"a": 4.42, "b": 22.841, "c": 4.407}, "sites": [["Ba", "2a", 0, 0, 0], ["Ba", "4d", 0, 0.1738, 0.0647], ["Y", "4d", 0, 0.4058, 0.0597], ["O", "2b", 0, 0.5, 0.1093], ["O", "4d", 0, 0.1042, 0.5728], ["O", "4d", 0, 0.3927, 0.5632], ["H", "4d", 0, 0.2969, 0.0619]], "relaxed_in": "r²SCAN", "starting_structure": "a guess, made by putting other elements into another crystal's structure, and relaxing or resizing it with learned potentials"}, "values": {"electron_mass_mₑ": 2.7, "electron_masses_by_direction_mₑ": {"along a": 1.6, "along c": 2.0, "along b": "over 50"}, "electron_density_of_states_mass_mₑ": 4.4, "effective_density_of_conduction_states_at_300_K_per_cm3": 2.3e+20, "conduction_bottom_at": "zone-boundary point k = (0.5, 0, 0.5)", "distance_to_the_next_conduction_band_eV": 0.0, "hole_mass_mₑ": 2.1, "hole_masses_by_direction_mₑ": {"along b": 1.5, "along c": 2.3, "along a": 3.0}, "hole_density_of_states_mass_mₑ": 3.7, "effective_density_of_valence_states_at_300_K_per_cm3": 1.8e+20, "valence_top_at": "near k = (0.08, 0, 0.1)", "distance_to_the_next_valence_band_eV": 0.07}, "ground_state": {"method": "r²SCAN", "program": "dft", "energy_above_hull_meV_per_atom": 4, "magnetic_order": "none"}, "notes_on_the_results": {"notes": ["Electrons, whose edge lies at the zone-boundary point k = (0.5, 0, 0.5): 1.65 mₑ along a, 1.96 along c and 64 along b, with a harmonic mean of 2.65. Their density-of-states mass, with all bands and valleys, is 4.40 mₑ. At the edge's own wavevector, the next band lies 0.02 eV higher. Among the states within 0.1 eV of the edge, that vertical distance falls to zero."]}, "run_times": {"this_property": ["r²SCAN single point with band energies, 2 runs (12 atoms, 35 k-points): 9 s (bands at 1 k-point) and 28 s (bands at 57 k-points) on 4 vCPUs.", "r²SCAN single point with band energies, 4 runs (12 atoms, 35 k-points): from 12 s (bands at 254 k-points) to 26 s (bands at 281 k-points) on 16 vCPUs, summing to 71 s.", "BoltzTraP2, band interpolation and Boltzmann transport (12 atoms, 8 bands, 552 irreducible k-points): 7 s on 4 vCPUs (AMD EPYC).", "Together these used 22 vCPU-minutes."]}}